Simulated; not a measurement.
{"formula": "La3Pt6Zn2", "space_group": "Im-3m", "property": "plasma frequency and Fermi velocity", "method": {"name": "r²SCAN", "program": "The DFT code and BoltzTraP2 26.3.1", "known_error": "In our tests on 28 metals, its plasma frequencies missed the measured ones by 13% in the median and were mostly too high, most of all in the magnets Fe and FeSn, at 1.7 and 2.6 times the measured."}, "notes": ["BoltzTraP2 interpolated the bands from 328 irreducible k-points. The sums over the Fermi surface are at 300 K, without spin–orbit coupling. The plasma frequency is Drude's, unscreened. All electrons are taken to have one mean free path λ, which isn't calculated. Correlations that make electrons heavier are left out."], "structure": {"cell": {"a": 9.691}, "sites": [["La", "12e", 0.3031, 0, 0], ["Pt", "24h", 0, 0.3231, 0.3231], ["Zn", "8c", 0.25, 0.25, 0.25]], "relaxed_in": "r²SCAN", "starting_structure": "a guess, made by putting other elements into a known structure and scaling its cell"}, "values": {"plasma_frequency_eV": 2.76, "rms_fermi_velocity_1e5_m_per_s": 3.57, "resistivity_times_mean_free_path_1e-16_ohm_m2": 24.8}, "ground_state": {"method": "r²SCAN", "program": "dft", "energy_above_hull_meV_per_atom": 69, "magnetic_order": "none"}, "notes_on_the_results": {"notes": ["On their own k-mesh, these sums have 0.47 states per eV and atom at the Fermi level."]}, "run_times": {"this_property": ["r²SCAN single point with band energies, 9 runs (22 atoms, 5×5×5 k-mesh): from 14 s (bands at 16 k-points) to 2.1 min (bands at 320 k-points) on 16 vCPUs, summing to 10 min.", "BoltzTraP2, band interpolation and Boltzmann transport, 5 runs (22 atoms, 8 bands): from 3 s (16 irreducible k-points) to 5 s (328 irreducible k-points) on 4 vCPUs (Intel Xeon), summing to 20 s.", "Together these used 2.7 vCPU-hours."]}}